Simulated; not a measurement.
{"formula": "La4Pd2Cu5", "space_group": "P2/m", "property": "orbital make-up of the electronic states", "method": {"name": "r²SCAN, with Löwdin's projections of the states", "program": "our DFT code", "known_error": "In our tests on 61 crystals, our DFT code and VASP agreed within 0.05 eV on a centre and 1 point on a share nine times in ten, but another choice of orbitals often changes a share by 10 to 60% of itself, and typically moves a centre by 0.1 eV, or by 0.3 for an early metal's d and 0.7 for a metal's p."}, "notes": ["Our DFT code projects the states on free atoms' orbitals, made orthogonal by Löwdin's method, and our own script averages over energy, so counts and shares are approximate.", "A shell's centre is the mean energy of the middle 80% of its filled states, over all its element's atoms, and its marks are the means around their 10% and 90% points. Its count includes its share of the bonds, so a formally empty shell has one too.", "Energies are from the Fermi level, and states are counted down to −12 eV, or −17 for La 5d. A shell may have gaps between its marks, so its centre is a mean and needn't be a level. Weight in a distant band can pull a mark far out, and the centre too.", "Densities of states are of both spins, and are converged to about 5%, except beside narrow peaks and in dips. Those at the Fermi level are averaged over about 0.1 eV, so beside a steep edge they take in its tail.", "The rest of the states lies in shells that aren't named, such as most elements' outer s, or in no orbital, as between the atoms. Most metals' empty p shells aren't projected on, so their neighbours' counts and shares take in part of that weight.", "The d shell of La is wide enough to take in part of the neighbours' states, so its weight in the filled states and at the Fermi level can be too high.", "The f shell of La is empty in the free atom, so its count is mixed in from other states, and its weight in the filled states and at the Fermi level depends much on the projection."], "values": {"filled_shells": {"La 5d": {"electrons_per_atom": 2.3, "centre_eV": -2.3, "lower_mark_eV": -4.5, "upper_mark_eV": -0.3}, "La 4f": {"electrons_per_atom": 0.2, "centre_eV": -2.13, "lower_mark_eV": -4.0, "upper_mark_eV": -0.2}, "Pd 4d": {"electrons_per_atom": 9.3, "centre_eV": -3.48, "lower_mark_eV": -4.5, "upper_mark_eV": -2.2}, "Cu 3d": {"electrons_per_atom": 9.7, "centre_eV": -3.16, "lower_mark_eV": -3.9, "upper_mark_eV": -2.4}}, "states_at_the_fermi_level_per_eV_per_atom": 0.63, "mean_states_per_eV_per_atom_in_ranges_from_the_fermi_level": {"−1.5 to 0 eV": 0.47, "−0.3 to 0 eV": 0.56, "0 to 0.3 eV": 0.68, "0 to 1.5 eV": 0.97}, "shares_at_the_fermi_level_percent": {"La 5d": 59, "La 4f": 6, "Cu 3d": 5, "Pd 4d": 4, "the rest": 27}, "states_at_the_fermi_level_per_eV_per_atom_of_its_element": {"La 5d": 1.02, "La 4f": 0.099, "Pd 4d": 0.13, "Cu 3d": 0.075}}, "structure": {"cell": {"a": 7.197, "b": 4.002, "c": 8.518, "beta": 86.95}, "sites": [["La", "2m", 0.2424, 0, 0.636], ["La", "2m", 0.2623, 0, 0.1459], ["Pd", "2n", 0.4373, 0.5, 0.355], ["Cu", "1b", 0, 0.5, 0], ["Cu", "2n", 0.0834, 0.5, 0.3761], ["Cu", "2n", 0.3649, 0.5, 0.9026]], "relaxed_in": "r²SCAN", "starting_structure": "a guess, made by putting other elements into a known structure and scaling its cell"}, "ground_state": {"method": "r²SCAN", "program": "our DFT code", "energy_above_hull_meV_per_atom": 111, "magnetic_order": "none"}, "notes_on_the_results": {"notes": ["Within 1.5 eV of the Fermi level the density of states, per eV and atom and averaged over about 0.1 eV, is highest (1.29) at +1.45 eV. Within 1.5 eV of the Fermi level it is lowest (0.32) at −0.35 eV."]}, "run_times": {"this_property": ["Our DFT code, r²SCAN single point with density of states (11 atoms, 180 k-points, 1,152-point k-mesh for the density of states): 35 s on 16 vCPUs (AMD EPYC)."]}}